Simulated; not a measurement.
{"formula": "Sr3In2O5F2", "space_group": "I4/mmm", "property": "effective masses", "method": {"name": "r²SCAN without spin–orbit coupling or phonons, as the bare bands' conductivity masses, averaged over each edge's carriers at 300 K", "program": "The DFT code and BoltzTraP2 26.3.1", "known_error": "In our tests against HSE06 with spin–orbit coupling, r²SCAN's mean masses were 8% off for the electrons of 12 semiconductors and 13% off for the holes of nine, which were mostly too light."}, "notes": ["A carrier's mass is the harmonic mean over directions.", "The distance to the next band is the least at one k-point, among the states within 0.1 eV of the edge.", "Values are capped at 50 mₑ. A heavier mass is only rough, and the interpolation's noise can make it far too light.", "Coordinates of k are in the reciprocal axes of the conventional cell.", "The remaining notes are on the crystal's structure and ground state.", "The gap of an oxide of Zn, Cd, In or tetravalent Sn in r²SCAN is often half the real one."], "values": {"electron_mass_mₑ": 0.35, "electron_masses_by_direction_mₑ": {"in the ab plane": 0.3, "along c": 0.55}, "electron_density_of_states_mass_mₑ": 0.36, "effective_density_of_conduction_states_at_300_K_per_cm3": 5.4e+18, "conduction_bottom_at": "Γ", "distance_to_the_next_conduction_band_eV": 1.47, "hole_mass_mₑ": 0.8, "hole_masses_by_direction_mₑ": {"in the ab plane": 0.53, "along c": "over 50"}, "hole_density_of_states_mass_mₑ": 2.6, "effective_density_of_valence_states_at_300_K_per_cm3": 1e+20, "valence_top_at": "zone-boundary point k = (0.5, 0.5, 0)", "distance_to_the_next_valence_band_eV": 0.0}, "structure": {"cell": {"a": 4.146, "c": 21.569}, "sites": [["Sr", "2a", 0, 0, 0], ["Sr", "4e", 0, 0, 0.1762], ["In", "4e", 0, 0, 0.4036], ["O", "2b", 0, 0, 0.5], ["O", "8g", 0, 0.5, 0.1089], ["F", "4e", 0, 0, 0.2893]], "relaxed_in": "r²SCAN", "starting_structure": "a guess, made by putting other elements into a known structure and scaling its cell"}, "ground_state": {"method": "r²SCAN", "program": "dft", "energy_above_hull_meV_per_atom": 108, "magnetic_order": "none"}, "notes_on_the_results": {"notes": ["Holes, whose edge lies at the zone-boundary point k = (0.5, 0.5, 0): 0.53 mₑ in the ab plane and over 19000 along c, with a harmonic mean of 0.80. Their density-of-states mass, with all bands and valleys, is 2.57 mₑ. Two bands meet at the edge."]}, "run_times": {"this_property": ["r²SCAN single point with band energies, 3 runs (12 atoms, 64 k-points): from 7 s (bands at 1 k-point) to 14 s (bands at 46 k-points) on 4 vCPUs (AMD EPYC), summing to 31 s.", "r²SCAN single point with band energies, 4 runs (12 atoms, 64 k-points): from 8 s (bands at 136 k-points) to 13 s (bands at 320 k-points) on 16 vCPUs (AMD EPYC), summing to 44 s.", "BoltzTraP2, band interpolation and Boltzmann transport (12 atoms, 3 bands, 284 irreducible k-points): 9 s on 4 vCPUs (Intel Xeon).", "Together these used 14 vCPU-minutes."]}}